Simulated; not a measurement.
{"formula": "Fr2NaBiI6", "space_group": "Fm-3m", "property": "band gap", "method": {"name": "HSE06, without phonons or spin–orbit coupling, but for the values that name the coupling", "program": "dft", "known_error": "In our tests on 56 compounds of Tl, Pb or Bi, HSE06 without spin–orbit coupling missed the measured gap by 0.5 eV on average, and was usually too wide."}, "notes": ["The change that spin–orbit coupling makes to the gap is from HSE06 made self-consistent with it.", "In our tests on 16 gaps under 4 eV, HSE06 with the coupling was 0.2 eV narrower than measured on average, and it can be 1 eV narrower in an ionic crystal.", "The remaining notes are on the crystal's structure and ground state.", "Nearly all the compounds of Fr from which the hull is built are copies of like elements' compounds, so a missing competing phase is likelier than usual."], "values": {"band_gap_eV": 3.0, "gap_type": "indirect", "valence_top_at": "Γ", "conduction_bottom_at": "L", "least_direct_gap_eV": 3.28, "least_direct_gap_at": "L", "band_gap_with_spin_orbit_eV": 2.32, "gap_type_with_spin_orbit": "direct, or nearly so", "least_direct_gap_with_spin_orbit_eV": 2.32}, "structure": {"cell": {"a": 12.23}, "sites": [["Fr", "8c", 0.25, 0.25, 0.25], ["Na", "4a", 0, 0, 0], ["Bi", "4b", 0.5, 0.5, 0.5], ["I", "24e", 0.2509, 0, 0]], "relaxed_in": "r²SCAN+rVV10", "starting_structure": "a guess, made by putting other elements into another crystal's structure, with its cell estimated from like compounds, by learned potentials and a fit to DFT's volumes"}, "ground_state": {"method": "r²SCAN+rVV10", "program": "dft", "energy_above_hull_meV_per_atom": 26, "band_gap_eV": 2.55, "band_gap_with_spin_orbit_eV": 1.91, "magnetic_order": "none"}, "run_times": {"this_property": ["HSE06 single point with band energies (10 atoms, 3×3×3 k-mesh, bands at 3 k-points): 18 s on 32 vCPUs (Intel Xeon).", "HSE06 single point (10 atoms, 2×2×2 k-mesh): 7 s on 16 vCPUs (Intel Xeon).", "HSE06+SOC single point (10 atoms, 2×2×2 k-mesh): 2.4 min on 32 vCPUs (Intel Xeon).", "Together these used 89 vCPU-minutes."]}}